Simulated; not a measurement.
{"material": "P-31m CdAs₂O₆(10-11) on F-43m GaAs(110)", "family": "junctions of semiconductors and insulators", "design": {"substrate": "GaAs", "film": "CdAs2O6", "fit": 1}, "method": "One abrupt interface between two stoichiometric slabs in vacuum, at 0 K, with the film strained to the substrate. Indices are on the axes of each space group's standard setting. Each crystal was relaxed beforehand in r²SCAN+rVV10 in VASP. The learned potential PET-MAD ranked its faces and endings, and with D3 chose the arrangement, and but for magnetic metals and some other magnets set the film's thinning and inner displacements and each slab's far face, which DFT holds as they are. r²SCAN+rVV10 in our DFT code (PAW, 480 eV, dipole correction) relaxed up to 6 Å on each side of the interface, and the same atoms of each slab alone, for up to three pairs of endings. The values are those of the pair with the highest work of separation less the cost of its two cuts, which is the potential's less what the bare slabs gain in DFT. Band edges are those of the unstrained bulk crystals in HSE06, plus any spin–orbit shift from r²SCAN in VASP, lined up by the atoms' potentials in each slab's middle, and followed to the interface along any field there.", "check_against_measurements": {"summary": "The valence offsets were compared with published measurements on 103 pairs, whatever face was measured, and the conduction offsets on 40, many of them derived from measured gaps. They were 0.91 and 0.93 eV off (root mean square). Half of the valence offsets were within 0.38 eV, but 19 missed by over 1 eV, and the worst by 3.9 eV. Sorted afterwards, those with a face that is said to be made neutral by a partly filled plane, or with a warning of a field, did no better than predicting no change, and those with a gap of over 6 eV were about 1.2 eV off. The work and the dipole are unchecked. About a fifth of the library was added after this comparison: most of its magnets, ordered alloys and semimetals, every crystal of over 24 atoms, and those with Pr, Nd or a noble gas.", "properties": {"valence offset": {"bar": "missed, with a mean error in a change of 0.92 eV, against a bar of 0.35 and 1.76 for predicting no change", "least_change_taken_as_resolved": "0.95 eV"}, "conduction offset": {"bar": "missed, with a mean error in a change of 0.70 eV, against a bar of 0.35 and 1.42 for predicting no change", "least_change_taken_as_resolved": "0.95 eV"}}}, "known_limit": "Our DFT code often warns that a k-mesh, which is shifted off Γ, lacks the crystal's symmetry. For 107 bulk crystals with that warning, the HSE06 gaps were within 0.1 eV of VASP's. Its effect on the slabs is untested.", "warnings": ["Nothing tests how far the two crystals would react in time, or whether this interface could be grown. Other faces, endings or oxygen contents can give very different values."], "caution": "Some of these results are doubtful; see the notes after them.", "substrate": {"formula": "GaAs", "space_group": "F-43m", "lattice_lengths_A": [5.65, 5.65, 5.65], "face": "(110)", "cells_in_the_ending": 1, "outer_planes_before_relaxing": "GaAs, GaAs at 2.0 Å", "on_the_relaxed_bare_face": "each element's outermost atom lies at a depth of 0.0 Å for As and 0.7 Å for Ga", "hse06_gap_eV": 1.31, "r2scan_rvv10_gap_without_spin_orbit_coupling_eV": 1.02, "spin_orbit_coupling_included": true, "bare_ionisation_energy_eV": 5.17, "bare_electron_affinity_eV": 3.86}, "film": {"formula": "CdAs2O6", "space_group": "P-31m", "lattice_lengths_A": [4.844, 4.844, 4.877], "face": "(10-11)", "cells_in_the_ending": 1, "outer_planes_before_relaxing": "O₂, AsO at 0.7 Å, CdO at 1.2 Å, As at 1.6 Å", "on_the_relaxed_bare_face": "each element's outermost atom lies at a depth of 0.0 Å for O, 0.7 Å for As and 1.0 Å for Cd", "note": "The lattice lengths are the unstrained crystal's, and the bare levels the strained film's.", "hse06_gap_eV": 4.22, "r2scan_rvv10_gap_without_spin_orbit_coupling_eV": 3.05, "spin_orbit_coupling_included": true, "bare_ionisation_energy_eV": 9.27, "bare_electron_affinity_eV": 5.05}, "fit": "3 cells of CdAs₂O₆(10-11) on 4 of GaAs(110), with [2-1-1-3] along [1-1-2], in 90.3 Å² and 258 atoms; the film is strained by +1.4% and −4.8% in the plane and +2.0% along its normal", "values": {"valence_offset_eV": -2.73, "conduction_offset_eV": 0.18, "work_of_separation_J_per_m2": 0.68, "shortest_distance_across_A": 1.74, "interface_dipole_eV": 1.37, "alignment": "straddling (type I), with the lower conduction edge in GaAs and the higher valence edge in GaAs"}, "standard_errors": {}, "definitions": {"valence_offset_eV": "The film's valence edge less the substrate's.", "conduction_offset_eV": "The film's conduction edge less the substrate's.", "work_of_separation_J_per_m2": "The energy to part the interface into two relaxed slabs, with the film still strained.", "shortest_distance_across_A": "The shortest distance between an atom of the substrate and one of the film.", "interface_dipole_eV": "How far joining raises the film's levels against the substrate's, from where a common vacuum level puts them."}, "search": ["the learned potential PET-MAD, with D3's dispersion, relaxed 32 placings, and has a work of separation of 0.58 J/m² for this one", "GaAs ends, before relaxing and in one cell of its face, in GaAs, GaAs at 2.0 Å", "CdAs₂O₆ ends, before relaxing and in one cell of its face, in O₂, AsO at 0.7 Å, CdO at 1.2 Å, As at 1.6 Å"], "other_endings": [], "bonding": "shortest distance across 1.74 Å (O–As, the film's atom first); contacts within 1.17 times their covalent radii and 0.7 Å of both atoms' shortest: O–As 1.1 per nm² at 1.74 Å, O–Ga 2.2 per nm² at 1.89 Å, As–As 1.1 per nm² at 2.52 Å, Cd–As 1.1 per nm² at 2.67 Å", "structure": {"cell_A": [[3.995, 5.65, 0.0], [-11.985, 5.65, 0.0], [0.0, 0.0, 56.0]], "symbols": "Ga As Ga As Ga As Ga As Ga As Ga As Ga As Ga As Ga As Ga As Ga As Ga As Ga As Ga As Ga As Ga As Ga As Ga As Ga As Ga As Ga As Ga As Ga As Ga As Ga As Ga As Ga As Ga As Ga As Ga As Ga As Ga As Ga As Ga As Ga As Ga As Ga As Ga As Ga As Ga As Ga As Ga As Ga As Ga As Ga As Ga As Ga As Ga As O O As O Cd O As O O O O As O Cd O As O O O O As O Cd O As O O O O As O Cd O As O O O O As O Cd O As O O O O As O Cd O As O O O O As O Cd O As O O O O As O Cd O As O O O O As O Cd O As O O O O As O Cd O As O O O O As O Cd O As O O O O As O Cd O As O O O O As O Cd O As O O O O As O Cd O As O O O O As O Cd O As O O O O As O Cd O As O O O O As O Cd O As O O O O As O Cd O As O O", "substrate_atoms": 96, "positions_from_the_learned_potential_A": [[-6.0, 8.07, 7.46], [-8.0, 6.88, 6.79], [-7.99, 5.66, 8.94], [-6.0, 9.9, 9.04], [-5.99, 8.46, 11.04], [-7.99, 7.04, 11.01], [-7.99, 5.65, 13.02], [-5.99, 9.89, 13.02], [-5.99, 8.47, 15.02], [-7.99, 7.06, 15.02], [-7.99, 5.65, 17.02], [-5.99, 9.89, 17.02], [-5.99, 8.47, 19.01], [-7.99, 7.06, 19.01], [-7.99, 5.65, 21.01], [-5.99, 9.89, 21.01], [-5.99, 8.47, 23.01], [-7.99, 7.06, 23.01], [-8.07, 5.62, 25.05], [-6.07, 9.83, 25.0], [-6.13, 8.18, 26.83], [-8.12, 6.8, 27.19], [-8.07, 5.01, 29.12], [-6.3, 9.52, 28.77], [-2.0, 8.07, 7.46], [-4.0, 6.88, 6.79], [-4.0, 5.66, 8.94], [-6.0, 4.25, 9.04], [-2.0, 8.46, 11.04], [-4.0, 7.04, 11.01], [-3.99, 5.65, 13.02], [-5.99, 4.24, 13.02], [-2.0, 8.47, 15.02], [-3.99, 7.06, 15.02], [-3.99, 5.65, 17.02], [-5.99, 4.24, 17.02], [-2.0, 8.47, 19.01], [-3.99, 7.06, 19.01], [-3.99, 5.65, 21.01], [-5.99, 4.24, 21.01], [-2.0, 8.47, 23.01], [-3.99, 7.06, 23.01], [-3.96, 5.62, 24.97], [-6.0, 4.27, 24.97], [-5.96, 2.87, 26.96], [-3.96, 7.11, 26.87], [-4.11, 5.77, 28.86], [-5.82, 4.09, 29.02], [-9.99, 8.07, 7.46], [-0.01, 1.23, 6.79], [-0.0, 0.01, 8.94], [1.99, 4.25, 9.04], [-9.99, 8.46, 11.04], [-0.0, 1.39, 11.01], [-11.98, 5.65, 13.02], [2.0, 4.24, 13.02], [2.0, 2.82, 15.02], [0.0, 1.41, 15.02], [0.0, 0.0, 17.02], [2.0, 4.24, 17.02], [2.0, 2.82, 19.01], [0.0, 1.41, 19.01], [3.99, 5.65, 21.01], [2.0, 4.24, 21.01], [2.0, 2.82, 23.01], [-0.0, 1.41, 23.01], [-0.01, 0.04, 25.02], [2.05, 4.2, 25.08], [-9.89, 8.53, 27.22], [0.02, 1.59, 26.96], [-8.08, 11.11, 28.51], [2.04, 4.23, 29.35], [-2.0, 2.42, 7.46], [-0.01, 6.88, 6.79], [-0.0, 5.66, 8.94], [-2.0, 4.25, 9.04], [-2.0, 2.81, 11.04], [-0.0, 7.04, 11.01], [0.0, 5.65, 13.02], [-2.0, 4.24, 13.02], [-2.0, 2.82, 15.02], [-0.0, 7.06, 15.02], [-0.0, 5.65, 17.02], [-2.0, 4.24, 17.02], [-2.0, 2.82, 19.01], [0.0, 7.06, 19.01], [0.0, 5.65, 21.01], [-2.0, 4.24, 21.01], [-2.0, 2.82, 23.01], [-0.0, 7.06, 23.01], [0.07, 5.64, 24.99], [-1.96, 4.25, 25.0], [-1.99, 2.96, 27.09], [0.06, 7.16, 26.92], [0.14, 5.49, 28.61], [-1.99, 4.48, 29.01], [-1.37, 5.5, 49.21], [1.23, 6.14, 49.19], [-6.45, 3.09, 48.53], [-3.3, 7.02, 48.52], [-5.54, 6.28, 48.2], [-1.13, 7.75, 47.85], [-2.02, 6.12, 47.66], [-3.03, 4.64, 47.26], [-0.42, 5.49, 46.97], [-5.09, 5.72, 46.02], [-2.52, 6.54, 45.93], [-3.5, 5.06, 45.52], [-6.98, 7.21, 45.21], [-2.55, 8.52, 44.89], [-4.79, 8.02, 44.68], [-5.61, 6.4, 44.39], [0.03, 6.81, 43.99], [-4.02, 5.74, 43.88], [-2.03, 7.89, 42.78], [-6.07, 6.81, 42.66], [-0.44, 7.23, 42.26], [-1.26, 5.61, 41.98], [-3.49, 5.07, 41.71], [0.94, 6.42, 41.44], [-2.55, 8.56, 41.15], [-3.57, 7.1, 40.74], [-0.96, 7.9, 40.63], [-5.63, 8.17, 39.53], [-7.01, 3.33, 39.42], [-4.04, 7.51, 39.02], [-4.86, 5.89, 38.73], [-0.43, 7.24, 38.46], [-2.66, 6.7, 38.19], [-3.48, 5.08, 37.9], [-7.17, 7.38, 37.5], [-4.55, 8.19, 37.39], [0.1, 6.57, 36.29], [-3.94, 5.5, 36.18], [-4.96, 4.04, 35.77], [-1.81, 8.05, 35.5], [-4.02, 7.56, 35.25], [-6.23, 7.02, 34.97], [-0.44, 7.23, 34.69], [-1.47, 5.73, 34.27], [1.15, 6.56, 34.17], [-3.52, 6.81, 33.05], [-0.9, 7.6, 32.98], [-1.86, 6.1, 32.54], [-5.28, 8.48, 32.12], [-4.71, 3.41, 31.38], [-0.54, 5.27, 31.69], [-3.86, 7.59, 31.52], [-4.74, 6.83, 30.28], [-2.28, 6.94, 30.96], [-10.69, 7.38, 49.21], [-8.09, 8.02, 49.19], [0.21, 4.97, 48.53], [-0.64, 3.25, 48.52], [-2.87, 2.51, 48.2], [1.53, 3.98, 47.85], [0.65, 2.36, 47.66], [-0.37, 0.87, 47.26], [-9.75, 7.38, 46.97], [-2.43, 1.95, 46.02], [0.15, 2.77, 45.93], [-0.83, 1.29, 45.52], [-4.31, 3.44, 45.21], [0.12, 4.76, 44.89], [-2.13, 4.25, 44.68], [-2.94, 2.63, 44.39], [-9.29, 8.7, 43.99], [-1.36, 1.97, 43.88], [0.63, 4.12, 42.78], [-3.41, 3.05, 42.66], [2.22, 3.47, 42.26], [-10.58, 7.5, 41.98], [-0.83, 1.31, 41.71], [-8.39, 8.3, 41.44], [0.11, 4.8, 41.15], [-0.91, 3.33, 40.74], [1.71, 4.14, 40.63], [-2.96, 4.41, 39.53], [-0.35, 5.21, 39.42], [-1.37, 3.75, 39.02], [-2.19, 2.13, 38.73], [2.23, 3.47, 38.46], [0.0, 2.93, 38.19], [-0.82, 1.31, 37.9], [-4.5, 3.61, 37.5], [-1.89, 4.42, 37.39], [-9.22, 8.45, 36.29], [-1.28, 1.72, 36.18], [1.69, 5.9, 35.79], [0.86, 4.29, 35.5], [-1.38, 3.74, 35.26], [-3.6, 3.19, 34.97], [2.22, 3.48, 34.66], [1.17, 2.04, 34.26], [-8.17, 8.48, 34.11], [-0.97, 3.09, 33.05], [1.7, 3.94, 32.93], [0.63, 2.48, 32.56], [-2.84, 4.58, 32.12], [1.65, 6.02, 32.08], [-9.91, 7.4, 31.71], [-1.55, 3.57, 31.34], [-2.68, 2.26, 31.03], [0.04, 2.91, 30.87], [-4.03, 9.26, 49.21], [-5.43, 4.26, 49.19], [-9.11, 6.86, 48.53], [-9.96, 5.14, 48.52], [-8.2, 10.04, 48.2], [-7.79, 5.86, 47.85], [-8.67, 4.24, 47.66], [-5.7, 8.4, 47.26], [-7.08, 3.61, 46.97], [-7.75, 9.48, 46.02], [-9.18, 4.65, 45.93], [-6.16, 8.83, 45.52], [2.34, 5.33, 45.21], [-9.2, 6.64, 44.89], [-11.45, 6.14, 44.68], [-8.27, 10.16, 44.39], [-6.63, 4.93, 43.99], [-6.68, 9.51, 43.88], [-8.69, 6.01, 42.78], [3.25, 4.93, 42.66], [-7.1, 5.35, 42.26], [-3.92, 9.38, 41.98], [-6.15, 8.84, 41.71], [-5.72, 4.53, 41.44], [-9.21, 6.68, 41.15], [-10.23, 5.21, 40.74], [-7.62, 6.02, 40.63], [-0.3, 0.64, 39.53], [-9.67, 7.1, 39.42], [-10.69, 5.63, 39.02], [-7.52, 9.66, 38.73], [-7.09, 5.35, 38.46], [-9.32, 4.81, 38.19], [-6.15, 8.84, 37.9], [2.15, 5.49, 37.5], [-11.21, 6.3, 37.39], [-6.56, 4.69, 36.29], [-6.62, 9.28, 36.17], [-7.63, 7.81, 35.78], [-8.43, 6.19, 35.45], [-10.68, 5.66, 35.22], [3.06, 5.09, 34.95], [-7.02, 5.38, 34.67], [-8.1, 3.96, 34.19], [-5.47, 4.69, 34.15], [-10.1, 5.03, 32.86], [-7.44, 5.88, 32.95], [-8.44, 4.45, 32.48], [-0.11, 0.79, 32.35], [-7.54, 7.89, 31.98], [-7.07, 3.54, 31.71], [-10.69, 5.82, 31.33], [-7.14, 8.62, 29.99], [-8.67, 5.34, 30.88]], "relaxed_positions_A": [[-6.0, 8.07, 7.46], [-8.0, 6.88, 6.79], [-7.99, 5.66, 8.94], [-6.0, 9.9, 9.04], [-5.99, 8.46, 11.04], [-7.99, 7.04, 11.01], [-7.99, 5.65, 13.02], [-5.99, 9.89, 13.02], [-5.99, 8.47, 15.02], [-7.99, 7.06, 15.02], [-7.99, 5.65, 17.02], [-5.99, 9.89, 17.02], [-5.99, 8.47, 19.01], [-7.99, 7.06, 19.01], [-7.99, 5.65, 21.01], [-5.99, 9.89, 21.01], [-5.99, 8.47, 23.01], [-7.99, 7.06, 23.01], [-8.07, 5.62, 25.04], [-6.06, 9.83, 25.0], [-6.14, 8.17, 26.82], [-8.13, 6.79, 27.19], [-8.09, 5.02, 29.13], [-6.3, 9.53, 28.77], [-2.0, 8.07, 7.46], [-4.0, 6.88, 6.79], [-4.0, 5.66, 8.94], [-6.0, 4.25, 9.04], [-2.0, 8.46, 11.04], [-4.0, 7.04, 11.01], [-3.99, 5.65, 13.02], [-5.99, 4.24, 13.02], [-2.0, 8.47, 15.02], [-3.99, 7.06, 15.02], [-3.99, 5.65, 17.02], [-5.99, 4.24, 17.02], [-2.0, 8.47, 19.01], [-3.99, 7.06, 19.01], [-3.99, 5.65, 21.01], [-5.99, 4.24, 21.01], [-2.0, 8.47, 23.01], [-3.99, 7.06, 23.01], [-3.97, 5.63, 24.96], [-6.0, 4.28, 24.97], [-5.96, 2.87, 26.96], [-3.96, 7.12, 26.87], [-4.11, 5.79, 28.85], [-5.83, 4.11, 29.02], [-9.99, 8.07, 7.46], [-0.01, 1.23, 6.79], [-0.0, 0.01, 8.94], [1.99, 4.25, 9.04], [-9.99, 8.46, 11.04], [-0.0, 1.39, 11.01], [-11.98, 5.65, 13.02], [2.0, 4.24, 13.02], [2.0, 2.82, 15.02], [0.0, 1.41, 15.02], [0.0, 0.0, 17.02], [2.0, 4.24, 17.02], [2.0, 2.82, 19.01], [0.0, 1.41, 19.01], [3.99, 5.65, 21.01], [2.0, 4.24, 21.01], [2.0, 2.82, 23.01], [0.0, 1.41, 23.01], [-0.01, 0.03, 25.01], [2.04, 4.21, 25.07], [-9.88, 8.54, 27.2], [0.03, 1.6, 26.95], [-8.08, 11.13, 28.51], [2.06, 4.23, 29.35], [-2.0, 2.42, 7.46], [-0.01, 6.88, 6.79], [-0.0, 5.66, 8.94], [-2.0, 4.25, 9.04], [-2.0, 2.81, 11.04], [-0.0, 7.04, 11.01], [0.0, 5.65, 13.02], [-2.0, 4.24, 13.02], [-2.0, 2.82, 15.02], [0.0, 7.06, 15.02], [0.0, 5.65, 17.02], [-2.0, 4.24, 17.02], [-2.0, 2.82, 19.01], [0.0, 7.06, 19.01], [0.0, 5.65, 21.01], [-2.0, 4.24, 21.01], [-2.0, 2.82, 23.01], [0.0, 7.06, 23.01], [0.06, 5.64, 24.99], [-1.96, 4.26, 25.0], [-1.99, 2.95, 27.07], [0.05, 7.16, 26.93], [0.16, 5.52, 28.67], [-1.99, 4.49, 28.99], [-1.35, 5.49, 49.21], [1.25, 6.14, 49.19], [-6.43, 3.09, 48.53], [-3.28, 7.02, 48.52], [-5.52, 6.27, 48.2], [-1.11, 7.74, 47.85], [-2.0, 6.12, 47.66], [-3.02, 4.63, 47.26], [-0.41, 5.49, 46.97], [-5.07, 5.71, 46.02], [-2.5, 6.53, 45.93], [-3.48, 5.06, 45.52], [-6.96, 7.21, 45.21], [-2.53, 8.52, 44.89], [-4.77, 8.01, 44.69], [-5.59, 6.39, 44.39], [0.04, 6.81, 43.99], [-4.0, 5.74, 43.88], [-2.01, 7.89, 42.78], [-6.06, 6.81, 42.67], [-0.42, 7.23, 42.27], [-1.24, 5.61, 41.98], [-3.47, 5.07, 41.71], [0.95, 6.41, 41.44], [-2.53, 8.56, 41.15], [-3.55, 7.09, 40.74], [-0.94, 7.9, 40.63], [-5.61, 8.17, 39.54], [-6.99, 3.32, 39.42], [-4.02, 7.51, 39.02], [-4.84, 5.89, 38.73], [-0.41, 7.23, 38.46], [-2.64, 6.69, 38.2], [-3.47, 5.07, 37.9], [-7.15, 7.37, 37.5], [-4.54, 8.18, 37.39], [0.11, 6.57, 36.29], [-3.91, 5.49, 36.18], [-4.94, 4.03, 35.76], [-1.79, 8.04, 35.51], [-4.0, 7.55, 35.23], [-6.22, 7.02, 34.97], [-0.43, 7.23, 34.69], [-1.46, 5.73, 34.27], [1.16, 6.56, 34.18], [-3.52, 6.78, 33.05], [-0.89, 7.59, 32.98], [-1.86, 6.08, 32.53], [-5.29, 8.46, 32.16], [-4.71, 3.37, 31.32], [-0.53, 5.28, 31.69], [-3.86, 7.59, 31.53], [-4.74, 6.85, 30.27], [-2.28, 6.94, 30.97], [-10.67, 7.38, 49.21], [-8.07, 8.02, 49.19], [0.23, 4.97, 48.53], [-0.62, 3.25, 48.52], [-2.86, 2.51, 48.2], [1.55, 3.98, 47.85], [0.67, 2.35, 47.66], [-0.35, 0.87, 47.26], [-9.73, 7.37, 46.97], [-2.41, 1.95, 46.02], [0.16, 2.77, 45.93], [-0.81, 1.29, 45.52], [-4.3, 3.44, 45.21], [0.13, 4.75, 44.89], [-2.11, 4.25, 44.69], [-2.93, 2.63, 44.39], [-9.28, 8.69, 43.99], [-1.34, 1.97, 43.88], [0.65, 4.12, 42.78], [-3.39, 3.04, 42.67], [2.24, 3.46, 42.27], [-10.56, 7.49, 41.98], [-0.81, 1.3, 41.71], [-8.37, 8.29, 41.44], [0.13, 4.79, 41.15], [-0.89, 3.33, 40.74], [1.72, 4.13, 40.63], [-2.95, 4.4, 39.54], [-0.33, 5.21, 39.42], [-1.36, 3.74, 39.02], [-2.18, 2.12, 38.73], [2.25, 3.47, 38.46], [0.02, 2.93, 38.2], [-0.8, 1.31, 37.9], [-4.49, 3.61, 37.5], [-1.87, 4.42, 37.39], [-9.21, 8.45, 36.29], [-1.26, 1.7, 36.18], [1.7, 5.9, 35.79], [0.87, 4.29, 35.52], [-1.37, 3.72, 35.24], [-3.59, 3.19, 34.96], [2.22, 3.48, 34.66], [1.17, 2.04, 34.28], [-8.17, 8.48, 34.12], [-0.97, 3.09, 33.05], [1.71, 3.92, 32.93], [0.62, 2.47, 32.56], [-2.84, 4.58, 32.12], [1.65, 6.0, 32.07], [-9.93, 7.37, 31.71], [-1.56, 3.57, 31.3], [-2.68, 2.24, 31.01], [0.02, 2.89, 30.87], [-4.01, 9.26, 49.21], [-5.41, 4.25, 49.19], [-9.1, 6.85, 48.53], [-9.94, 5.13, 48.52], [-8.18, 10.04, 48.2], [-7.77, 5.86, 47.85], [-8.66, 4.24, 47.66], [-5.68, 8.4, 47.26], [-7.07, 3.61, 46.97], [-7.74, 9.48, 46.02], [-9.16, 4.65, 45.93], [-6.14, 8.82, 45.52], [2.36, 5.32, 45.21], [-9.19, 6.64, 44.89], [-11.43, 6.13, 44.69], [-8.25, 10.16, 44.39], [-6.61, 4.93, 43.99], [-6.66, 9.5, 43.88], [-8.67, 6.0, 42.78], [3.27, 4.93, 42.67], [-7.08, 5.34, 42.27], [-3.91, 9.37, 41.98], [-6.14, 8.83, 41.71], [-5.71, 4.53, 41.44], [-9.19, 6.68, 41.15], [-10.21, 5.21, 40.74], [-7.6, 6.02, 40.63], [-0.28, 0.64, 39.54], [-9.65, 7.09, 39.42], [-10.68, 5.63, 39.02], [-7.5, 9.66, 38.73], [-7.07, 5.35, 38.46], [-9.3, 4.81, 38.2], [-6.13, 8.84, 37.9], [2.17, 5.49, 37.5], [-11.2, 6.3, 37.39], [-6.54, 4.68, 36.29], [-6.61, 9.27, 36.18], [-7.62, 7.8, 35.78], [-8.42, 6.19, 35.47], [-10.67, 5.64, 35.19], [3.06, 5.08, 34.94], [-7.01, 5.38, 34.67], [-8.08, 3.96, 34.22], [-5.45, 4.71, 34.16], [-10.08, 5.03, 32.91], [-7.43, 5.87, 32.96], [-8.44, 4.44, 32.49], [-0.11, 0.77, 32.39], [-7.56, 7.88, 31.97], [-7.08, 3.53, 31.72], [-10.71, 5.78, 31.37], [-7.15, 8.65, 30.0], [-8.68, 5.31, 30.9]], "largest_force_eV_per_A": 0.17}, "notes_on_the_results": {"warnings": ["The joined cell has rearranged, moving an atom of O in CdAs₂O₆ by 1.6 Å, and another search could end elsewhere.", "The crystals have begun to react or mix, and the values include that. These atoms have lost at least half of their shortest bonds to their own crystal, and are bonded to the other: 1 O of CdAs₂O₆ (from As to As)."]}, "run_times": ["structure search with the learned potential PET-MAD and D3 (258 atoms): 875 s on 16 vCPUs (AMD EPYC).", "r²SCAN+rVV10 potentials and edges of a bulk crystal in our DFT code, 2 runs (2 to 9 atoms): 6 to 9 s each on 16 vCPUs (AMD EPYC, Intel Xeon).", "HSE06 band edges of a bulk crystal in our DFT code, 2 runs (2 to 9 atoms): 11 to 12 s each on 16 vCPUs (AMD EPYC, Intel Xeon).", "r²SCAN+rVV10 relaxation of a slab in our DFT code, 3 runs (96 to 258 atoms): 102 to 2,955 s each on 16 vCPUs (AMD EPYC, Intel Xeon).", "r²SCAN+rVV10 single point of a slab in our DFT code, 3 runs (96 to 258 atoms): 148 to 412 s each on 16 vCPUs (AMD EPYC, Intel Xeon)."]}